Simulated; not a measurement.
{"series": "Pairs of a vacancy of O with a defect on a site of O in quartz-type GeO2, at the charge -1", "what_changes": "the partner", "about": "These values are gathered from the members' own records, and the series may have further members that aren't given here. A pair of members is compared in the methods that have both. The methods disagree on it if two put it in opposite orders, each by more than any stated margin, and it's otherwise too close to tell if one is within that margin. Signs are counted likewise. A percentage is null where the mean size is within the margin. Agreement between methods doesn't show that they're right.", "quantities": [{"quantity": "the relaxation volume with the Fermi level tied to the valence band's edge, in Å³", "methods_and_checks": ["Plane-wave PAW DFT, from supercells' stresses, with each method on its own lattice. Against measurements, and as a share of their mean size, HSE06 missed the volumes of 12 dopants in Si, Ge, GaAs and diamond by 20% on average, the pressure shifts of 16 levels in Si, Ge, GaAs and InP by 19%, and the traceless dipoles of 6 defects in Si and diamond by 26%, with every clear sign right. Most of those levels' shifts are largely the band's own. No other host was checked, and so no oxide or nitride."], "members": [{"member": "F on a site of O", "HSE06": -17.6, "DD-r²SCAN": -16.2, "r²SCAN": -13.8}, {"member": "a vacancy of O", "HSE06": -5.9, "DD-r²SCAN": -7.8, "r²SCAN": -6.1}], "agreement": {"margin": 0.7, "all methods": {"on_each_member's_sign": {"agree": 2, "disagree": 0}, "on_each_pair's_order": {"agree": 1, "disagree": 0}}, "DD-r²SCAN against HSE06": {"on_each_member's_sign": {"agree": 2, "disagree": 0}, "on_each_pair's_order": {"agree": 1, "disagree": 0}, "mean_difference": -0.25, "mean_absolute_difference_as_percent_of_the_mean_size": 14.0, "mean_absolute_difference_in_changes_between_members_as_percent_of_their_mean_size": 28.2}, "r²SCAN against HSE06": {"on_each_member's_sign": {"agree": 2, "disagree": 0}, "on_each_pair's_order": {"agree": 1, "disagree": 0}, "mean_difference": 1.8, "mean_absolute_difference_as_percent_of_the_mean_size": 17.0, "mean_absolute_difference_in_changes_between_members_as_percent_of_their_mean_size": 34.2}}}]}